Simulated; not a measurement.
{"title": "Ordered monolayers of R–SO₃H (R = butyl) on bare Rh(111)", "method": "Plane-wave PAW DFT in VASP 6.6.1, at 0 K with no vibrations. rev-vdW-DF2 relaxed the structures, and r²SCAN+rVV10, optB88-vdW and BEEF-vdW are single points on those. The three vdW-DFs use VASP's recommended PAW datasets at 500 eV, and r²SCAN+rVV10 harder ones at 600 eV. The single points have real-space projectors, a dipole correction and on a metal a finer mesh of k-points than the relaxations. Smearing is Gaussian, of 0.15 eV on a metal and otherwise 0.03, and energies are extrapolated to none. At each density, rigid molecules with extended chains were packed from random starts, the learned potential PET-MAD-S with D3 relaxed and varied the best of those, and DFT relaxed the lowest few. The free molecule is the lowest of up to four conformers, with its chain extended.", "known_errors": "This kind of calculation missed our marks against measured monolayers, each of which was compared at its measured density, or else at the one with the lowest energy per molecule. For 33 layers the change of work function was off by 0.5 to 0.6 eV (69 to 87%, by the functional), mostly too negative, which is about as poor as guessing one value. Only 8 of those were measured from a clean face, and there rev-vdW-DF2 was off by 0.4 eV (56%). The tilts of 22 were off by 23° (109%), mostly too large. The thicknesses of 13 were off by 18%, and the densities of 18 by 19%, both mostly too small. The energies are unchecked. A second, harder search of 55 random layers found a packing over 0.1 eV lower for 3 of them, by up to 0.3 eV (16%). It moved their changes of work function, which depend strongly on the packing, by about 0.14 eV (12%) on average, and by up to 1.6 eV. Finer k-points moved 16 layers' energies by at most 0.02 eV (0.3% on average). The layer is a perfect crystal with at most three molecules in its cell, on a flat face. So small a cell can space the heads unevenly, which overstates a layer's crowding. A real layer has disordered chains, domains and pinholes, and may rebuild the face, as thiolates do on Cu, Ag and Au by binding adatoms. The search started from the stated form of the head, with acidic protons free to move, so another form may be lower. No barrier to forming the layer, or to its falling apart, was calculated. The energies leave out the entropy that a gas loses on binding, and any solvent, so they don't by themselves say which density forms. ", "face": {"name": "bare Rh(111)", "made": "The slab was cut from the bulk crystal, with 4 atomic layers. The lowest 2 are held at the bulk's places. It keeps the lattice constants of r²SCAN+rVV10, and was relaxed again in each layer's own cell.", "caveat": "In r²SCAN+rVV10 this slab is slightly lower with weak magnetic moments, which are probably an artefact of the functional."}, "molecule": {"formula": "C₄H₁₀O₃S", "smiles": "OS(=O)(=O)CCCC", "R": "butyl"}, "equation": "R–SO₃H → RSO₃* + ½ H₂", "notation": "* marks what is on the face, and a negative energy is downhill from the clean face and the gas. A tilt is from the face's normal, and the thickness runs from the clean face's highest atom to each molecule's highest, both other than H, and is averaged over the cell's molecules. The change of work function is that of the vacuum level over the face, against that under the slab.", "layers": [{"molecules_per_nm²": 4.6, "area_per_molecule_Å²": 21.7, "molecules_in_the_cell": 2, "k_points": "5×9", "energy_of_the_equation_per_molecule_eV": {"rev-vdW-DF2": -1.39, "r²SCAN+rVV10": -1.72, "optB88-vdW": -1.65, "BEEF-vdW": -0.85}, "energy_per_area_in_rev-vdW-DF2_eV_per_nm²": -6.4, "change_of_work_function_eV": {"rev-vdW-DF2": -1.39, "r²SCAN+rVV10": -1.28, "optB88-vdW": -1.33, "BEEF-vdW": -1.15}, "work_function_of_the_clean_slab_eV": {"rev-vdW-DF2": 5.46, "r²SCAN+rVV10": 5.25, "optB88-vdW": 5.46, "BEEF-vdW": 5.36}, "tilt_of_each_tail_degrees": [42, 32], "thickness_Å": 7.1, "gauche_bonds_within_the_cell's_tails": 0, "each_molecule's_bonds_to_the_face_Å": ["O–Rh 2.15, O–Rh 2.17, O–Rh 2.21", "O–Rh 2.14, O–Rh 2.17"], "packings_relaxed_with_the_potential": 80, "DFT's_other_packings_above_it_eV_per_molecule": [0.01, 0.04]}, {"molecules_per_nm²": 4.02, "area_per_molecule_Å²": 24.9, "molecules_in_the_cell": 1, "k_points": "9×9", "energy_of_the_equation_per_molecule_eV": {"rev-vdW-DF2": -1.38, "r²SCAN+rVV10": -1.74, "optB88-vdW": -1.6, "BEEF-vdW": -0.95}, "energy_per_area_in_rev-vdW-DF2_eV_per_nm²": -5.5, "change_of_work_function_eV": {"rev-vdW-DF2": -2.7, "r²SCAN+rVV10": -2.65, "optB88-vdW": -2.67, "BEEF-vdW": -2.47}, "work_function_of_the_clean_slab_eV": {"rev-vdW-DF2": 5.46, "r²SCAN+rVV10": 5.24, "optB88-vdW": 5.45, "BEEF-vdW": 5.35}, "tilt_of_each_tail_degrees": [44], "thickness_Å": 7.0, "gauche_bonds_within_the_cell's_tails": 0, "each_molecule's_bonds_to_the_face_Å": ["O–Rh 2.19, O–Rh 2.21, O–Rh 2.25"], "packings_relaxed_with_the_potential": 70, "DFT's_other_packings_above_it_eV_per_molecule": [0.0, 0.03]}, {"molecules_per_nm²": 3.22, "area_per_molecule_Å²": 31.1, "molecules_in_the_cell": 1, "k_points": "6×9", "energy_of_the_equation_per_molecule_eV": {"rev-vdW-DF2": -1.4, "r²SCAN+rVV10": -1.76, "optB88-vdW": -1.62, "BEEF-vdW": -0.92}, "energy_per_area_in_rev-vdW-DF2_eV_per_nm²": -4.5, "change_of_work_function_eV": {"rev-vdW-DF2": -2.16, "r²SCAN+rVV10": -2.11, "optB88-vdW": -2.13, "BEEF-vdW": -1.96}, "work_function_of_the_clean_slab_eV": {"rev-vdW-DF2": 5.46, "r²SCAN+rVV10": 5.25, "optB88-vdW": 5.46, "BEEF-vdW": 5.37}, "tilt_of_each_tail_degrees": [76], "thickness_Å": 5.4, "gauche_bonds_within_the_cell's_tails": 0, "each_molecule's_bonds_to_the_face_Å": ["O–Rh 2.19, O–Rh 2.19, O–Rh 2.26"], "packings_relaxed_with_the_potential": 72, "DFT's_other_packings_above_it_eV_per_molecule": [0.03, 0.06]}], "between_the_densities": {"molecules_per_nm²_with_the_lowest_energy_per_molecule": {"rev-vdW-DF2": 3.22, "r²SCAN+rVV10": 3.22, "optB88-vdW": 4.6, "BEEF-vdW": 4.02}, "one_density_is_within_0.05_eV_of_the_lowest_in_every_method": true, "energy_of_each_added_molecule_eV": {"from 3.22 to 4.02 per nm²": {"rev-vdW-DF2": -1.3, "r²SCAN+rVV10": -1.7, "optB88-vdW": -1.5, "BEEF-vdW": -1.1}, "from 4.02 to 4.60 per nm²": {"rev-vdW-DF2": -1.5, "r²SCAN+rVV10": -1.6, "optB88-vdW": -2.0, "BEEF-vdW": -0.2}}, "note": "An added molecule's energy is a small difference between two layers, which magnifies their errors several times."}, "structure_of_one_layer": {"molecules_per_nm²": 4.6, "cell_Å": [[-6.696, -6.959, 0.0], [4.018, -2.32, 0.0], [0.0, 0.0, 36.0]], "atoms_Å": ["Rh 2.68 -3.09 1.00 held", "Rh 0.00 -1.55 3.19 held", "Rh 1.33 -2.32 5.35", "Rh 2.68 -3.06 7.57", "Rh 0.00 -3.09 1.00 held", "Rh 1.34 -3.87 3.19 held", "Rh -1.34 -2.31 5.42", "Rh 0.01 -3.07 7.58", "Rh -2.68 -7.73 1.00 held", "Rh -5.36 -6.19 3.19 held", "Rh -4.02 -6.95 5.33", "Rh -2.69 -7.74 7.48", "Rh 1.34 -0.77 1.00 held", "Rh 2.68 -1.55 3.19 held", "Rh -0.01 -0.00 5.33", "Rh 1.33 -0.75 7.47", "Rh -1.34 -5.41 1.00 held", "Rh 0.00 -6.19 3.19 held", "Rh -2.67 -4.63 5.36", "Rh -1.34 -5.44 7.54", "Rh -4.02 -5.41 1.00 held", "Rh -2.68 -6.19 3.19 held", "Rh -1.33 -6.95 5.36", "Rh -4.05 -5.45 7.55", "Rh -2.68 -3.09 1.00 held", "Rh -1.34 -3.87 3.19 held", "Rh 0.00 -4.63 5.40", "Rh -2.67 -3.09 7.56", "O -3.94 -5.52 9.76", "S -2.71 -4.78 10.14", "O -2.71 -3.36 9.69", "O -1.48 -5.51 9.71", "C -2.67 -4.76 11.92", "C -1.41 -4.12 12.49", "C -1.40 -4.17 14.02", "C -0.24 -3.36 14.61", "H -2.76 -5.82 12.20", "H -3.59 -4.23 12.22", "H -0.52 -4.61 12.08", "H -1.38 -3.07 12.16", "H -1.33 -5.23 14.36", "H -2.36 -3.79 14.42", "H 0.73 -3.70 14.20", "H -0.21 -3.44 15.70", "H -0.35 -2.30 14.34", "O 0.16 -3.02 9.71", "S 1.35 -2.65 10.53", "O 2.57 -2.49 9.66", "O 1.59 -3.55 11.64", "C 0.98 -1.05 11.24", "C 1.83 -0.75 12.47", "C 1.28 0.44 13.26", "C 2.02 0.66 14.58", "H -0.08 -1.14 11.51", "H 1.08 -0.30 10.44", "H 1.84 -1.64 13.12", "H 2.88 -0.57 12.16", "H 0.21 0.25 13.47", "H 1.32 1.35 12.63", "H 1.91 -0.22 15.23", "H 1.62 1.53 15.12", "H 3.09 0.83 14.42"]}, "run_times": ["rev-vdW-DF2 relaxation of a molecule in VASP, with the learned potential PET-MAD-S choosing the steps, 3 runs (18 atoms): 219 to 421 s each on 32 vCPUs (AMD EPYC, Intel Xeon).", "single points of a molecule in VASP, in rev-vdW-DF2, optB88-vdW, BEEF-vdW (18 atoms): 311 s on 32 vCPUs (AMD EPYC).", "single points of a molecule in VASP, in r²SCAN+rVV10 (18 atoms): 372 s on 32 vCPUs (AMD EPYC).", "rev-vdW-DF2 relaxation of a molecule in VASP, with the learned potential PET-MAD-S choosing the steps (2 atoms): 160 s on 8 vCPUs (AMD EPYC).", "single points of a molecule in VASP, in rev-vdW-DF2, optB88-vdW, BEEF-vdW (2 atoms): 206 s on 8 vCPUs (AMD EPYC).", "single points of a molecule in VASP, in r²SCAN+rVV10 (2 atoms): 183 s on 8 vCPUs (AMD EPYC).", "search over packings with the learned potential PET-MAD-S and D3 (62 atoms): 285 s on 32 vCPUs (Intel Xeon).", "rev-vdW-DF2 relaxation in VASP, with the learned potential PET-MAD-S choosing the steps, 3 runs (62 atoms): 1,648 to 3,784 s each on 32 vCPUs (AMD EPYC).", "rev-vdW-DF2 relaxation in VASP, with the learned potential PET-MAD-S choosing the steps, 13 runs (16 to 37 atoms): 808 to 3,991 s each on 16 vCPUs (AMD EPYC, Intel Xeon).", "single points in VASP, in rev-vdW-DF2, optB88-vdW, BEEF-vdW (62 atoms): 3,909 s on 32 vCPUs (AMD EPYC).", "single points in VASP, in r²SCAN+rVV10, 6 runs (16 to 62 atoms): 3,199 to 9,911 s each on 32 vCPUs (AMD EPYC).", "single points in VASP, in rev-vdW-DF2, with spin (62 atoms): 1,767 s on 32 vCPUs (AMD EPYC).", "single points in VASP, in rev-vdW-DF2, optB88-vdW, BEEF-vdW, 7 runs (16 to 37 atoms): 1,677 to 5,321 s each on 16 vCPUs (AMD EPYC, Intel Xeon).", "search over packings with the learned potential PET-MAD-S and D3, 2 runs (33 to 37 atoms): 171 to 182 s each on 16 vCPUs (Intel Xeon).", "single points in VASP, in rev-vdW-DF2, with spin, 2 runs (33 to 37 atoms): 1,301 to 1,331 s each on 16 vCPUs (AMD EPYC)."]}